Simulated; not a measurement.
{"film": "amorphous In₂O₃", "defect": "one H in an oxygen vacancy", "series": "Single H atoms in oxygen vacancies in amorphous In₂O₃, from site to site", "method": "Plane-wave PAW DFT in our DFT code, at the one k-point (¼, ¼, ¼) and at the film's own fixed lattice. r²SCAN found the structures, with the middle of a smooth cutoff at 330 eV in the searches and then at 540 eV. HSE06, DD-PBE0 and HISS are single points at those structures, at 510 eV. DD-PBE0 has 1/ε∞ = 0.243 of exact exchange, by the film's calculated ε∞, and HISS is a double range-separated hybrid. An even number of electrons was relaxed without spin, and then tested for a lower magnetic state in r²SCAN, but in the hybrids only at saddles with a narrow gap. \"HSE06, relaxed\" is no single point, but has each structure converged again in HSE06. At each charge DFT relaxed starting structures about the site, and for a full shell that stayed there a learned potential proposed more. The lowest form at the site was taken, which needn't be the lowest in the cell. Where hops were searched, it then settled, step by step, into any lower minimum that it reaches with its electrons kept, either over less than 0.2 eV or, if that minimum is no hop away, by a way no higher than its lowest hop. Values are for the settled form unless they say otherwise. Only forms with the H on metal were searched, and a hydroxyl beside trapped electrons may lie lower. Further electrons count as the defect's if a metal within 4.2 Å of the H has a good share of them, so their trap may be a new bond beside it. Some starts at −1 moved metals or an O by 1 to 3 Å to make room for one, and how fast such a form arises is unknown. The learned potential followed up only the first round of those starts, and only where that gave a new or lower form. A hop moves an O or H by over 1.5 Å to another site, or changes what an H is bonded to. It keeps any trapped electrons at every minimum and saddle on its way, and in r²SCAN has a barrier back of at least 0.15 eV. Its barrier is r²SCAN's highest saddle over the start, with no zero-point energy or correction for images. Where it has several, those within 0.1 eV of that one were tested too, and some lower ones, as where its prefactor is large. Its rate adds the waiting time over any of them that lengthens the wait by a quarter or more in some method. An untested one may still be the slowest. A rate is along that one way, and counts no time in any minimum but the start. A hop's end may fall further. A single hop may be undone, so these aren't the activation energies of diffusion. Climbing-image nudged elastic bands (NEBs) ran towards the likeliest neighbouring minima. A saddle was sought at each hump, and any that converged was relaxed down both sides, until saddles, or NEBs with no hump, joined the two ends, or a few rounds had run. The lowest hops found are given, with each sort of end in turn. Rates are from harmonic transition-state theory with quantum modes and no thermal expansion, times Skodje and Truhlar's tunnelling factor for a parabolic barrier. A prefactor is one saddle's rate divided by exp(−barrier/kT), so it includes the zero-point energy, which the barrier leaves out. Every method's rate has r²SCAN's prefactor, in which any other mode within 15 cm⁻¹ of zero counts as 15. The modes are the whole cell's, at the lower cutoff. Structures and charges are r²SCAN's. In, Ga and Zn count as bonded to O within 2.65, 2.35 and 2.5 Å, and to H within 2.45, 2.2 and 2.25. A bond to O is broken or made if it passes that by 0.15 Å on both sides. Coordinates are in Å from the O, the vacant site, the H or the middle of two H.", "film's_making": "The film is modelled by 7 cubic, periodic and stoichiometric cells of 180 atoms, with no surface and no hydrogen of their own. A learned potential cooled each from a melt, at 30 K/ps from 1,900 to 700 K, at no pressure. Most compositions were cooled more slowly, but those like this one then tend to crystallise. 5 more of this film's cells were dropped for beginning to crystallise. r²SCAN relaxed the cells to zero pressure, though a cube keeps a shear stress of about 1 GPa, and aged them: it put a vacancy (neutral, and +2) or a proton at each O, or a hydride beside each metal atom, relaxed, undid that and relaxed again, and kept any form that was over 0.04 eV lower with no O–O or metal–metal bond. A wider search can still find lower ones. A sputtered or ALD film isn't made so, and its structure may differ.", "known_errors": "At 34 sites r²SCAN's search was repeated with twice the effort and another seed. Of their 50 lowest barriers, 37 stayed within 0.05 eV. The rest moved by a median of 24%, and three several-fold, mostly as the defect began in another form. At the full cutoff and with opposite finite differences, 12 hops' r²SCAN prefactors moved by 0.08 of a decade (root mean square; 20%), but the harmonic approximation itself wasn't tested. Converged again in cells eight times as large, in r²SCAN at the lower cutoff, 61 barriers moved by 0.10 eV (root mean square; 12% of their mean), and most where the defect rearranges the film widely. Nine more had saddles whose filled level lay over r²SCAN's conduction edge or within 0.3 eV of it, and at least four of those ionised. Even with their electrons kept at the defect, the nine fell by 25% on average (17% in HSE06 at those structures), and two by over 75%. At the same structures, 31 r²SCAN barriers differed in VASP by 0.05 eV (root mean square; 6%). Against the RPA at the same structures, 36 barriers of defects with H were on average 12% lower in r²SCAN, and 7 to 8% in HSE06 and DD-PBE0, while HISS's scattered by 12%. For 24 of bare vacancies, the root mean square difference was 5% in HSE06 and DD-PBE0, 10% in r²SCAN and 14% in HISS.", "lab_check": "We found no measured barrier or rate that is known to be this defect's, so these values are unchecked. Models of films' anneals and transistors' drift that were built on like calculations have missed their tests against measurements.", "cell": {"atoms": "In72 O108", "side_Å": 13.45, "film's_density_g/cm³": 6.77}, "site": "cell 6, site 78 (In4), an O that was chosen at random, apart from its cell's others", "charges": [{"charge": "+1", "start": {"vacant_O_site_in_the_perfect_film": {"its_metals_(and_how_many_O_each_has)": "In at 2.12 Å (5 O), In at 2.13 Å (5 O), In at 2.26 Å (6 O), In at 2.36 Å (6 O)", "Bader_charge_e": -1.29, "electron's_potential_energy_over_the_mean_at_O_eV": -0.25}, "hydrogen_is": "H on metal", "hydrogen": [{"nearest_O_Å": 2.667, "its_metals": "In at 1.88 Å (4 O), In at 1.93 Å (5 O)", "Bader_charge_e": -0.48}]}, "search": "52 relaxations at neighbouring places, 27 NEBs and 32 saddles", "ionising": "It can give electrons to the conduction band, as it becomes a hydroxyl. In r²SCAN the lowest such way found has its top 1.33 eV over the start. That is only an upper bound, and has no rate, since the band lies well over its true edge at this k-point.", "hops": [{"hop": "from H on metal to a hydroxyl", "saddles_on_the_way": 1, "H_moves_Å": [2.49], "film's_change": {"furthest_move": "In by 0.30 Å"}, "saddle": {"its_unstable_mode_moves_most": "H", "hydrogen": [{"nearest_O_Å": 1.502, "its_metals": "In at 1.95 Å (4 O), In at 2.37 Å (5 O)", "Bader_charge_e": -0.11}], "atoms_within_3.5_Å_of_the_moving_H_xyz": "H 0.00 0.00 0.00; O 0.34 1.27 -0.72; In -0.93 -1.43 -0.96; In 1.64 1.46 0.91; In -0.37 -1.18 2.32; O 1.14 -1.55 -1.84; O -2.48 -0.01 -1.03; In -1.45 1.63 -2.07; O 0.96 0.51 2.81; In 2.26 -2.03 0.01; O 3.04 -0.11 0.80; O -2.50 -0.56 1.98; In -2.89 1.21 0.89; O 1.58 -2.09 2.18; O -1.46 2.22 2.25", "imaginary_wavenumber_cm⁻¹": 1323}, "end": {"hydrogen_is": "a hydroxyl", "hydrogen": [{"nearest_O_Å": 0.993, "next_O_Å": 1.74, "between_those_O_Å": 2.72, "nearest_O's_metals": "In at 2.16 Å (5 O), In at 2.32 Å (6 O), In at 2.33 Å (6 O)", "Bader_charge_e": 0.6}], "trapped_electrons": {"of_the_highest_filled_level": "In with 4 O has 16% (and gains 0.55 e), In with 5 O has 12% (and gains 0.33 e)", "closest_of_those_metals": "In–In at 3.12 Å, against 3.84 in the perfect film"}}, "end_over_the_start_eV": {"r²SCAN": -0.47, "HSE06": -0.49, "DD-PBE0": -0.47, "HISS": -0.19, "HSE06, relaxed": -0.51}, "barrier_eV": {"r²SCAN": 1.16, "HSE06": 1.27, "DD-PBE0": 1.27, "HISS": 1.59, "HSE06, relaxed": 1.26}, "barrier's_range_across_methods": {"eV": 0.43, "percent_of_their_mean": 33}, "zero-point_change_eV": -0.1, "rates": {"100 °C": {"prefactor_THz": 1100.0, "log10_of_the_rate_per_second": {"r²SCAN": -0.7, "HSE06": -2.1, "DD-PBE0": -2.1, "HISS": -6.5, "HSE06, relaxed": -2.0}, "range_in_decades": 5.8, "H's_rate_over_D's": 4.4}, "250 °C": {"prefactor_THz": 280.0, "log10_of_the_rate_per_second": {"r²SCAN": 3.2, "HSE06": 2.3, "DD-PBE0": 2.2, "HISS": -0.9, "HSE06, relaxed": 2.3}, "range_in_decades": 4.1, "H's_rate_over_D's": 2.2}, "400 °C": {"prefactor_THz": 180.0, "log10_of_the_rate_per_second": {"r²SCAN": 5.5, "HSE06": 4.8, "DD-PBE0": 4.7, "HISS": 2.3, "HSE06, relaxed": 4.8}, "range_in_decades": 3.2, "H's_rate_over_D's": 1.8}}, "notes": ["At the end, in r²SCAN, the highest filled level lies over the conduction edge or within 0.3 eV of it, so in a larger cell the band may take its electrons."]}, {"hop": "from H on metal to a hydroxyl", "saddles_on_the_way": 2, "H_moves_Å": [2.36], "film's_change": {"furthest_move": "O by 0.52 Å", "move_over_0.5_Å": "1 O", "bonds_broken": "1 In–O"}, "saddle": {"its_unstable_mode_moves_most": "H", "hydrogen": [{"nearest_O_Å": 1.501, "its_metals": "In at 1.91 Å (4 O), In at 2.24 Å (4 O)", "Bader_charge_e": -0.11}], "atoms_within_3.5_Å_of_the_moving_H_xyz": "H 0.00 0.00 0.00; O -1.34 0.21 0.64; In 1.33 -0.64 1.21; In 0.51 -0.62 -2.09; O -1.02 0.76 -2.26; In -1.55 2.06 -0.36; O -0.06 -2.39 1.19; O -0.58 -2.35 -1.39; In -1.96 -2.00 0.30; O -0.01 2.90 0.99; O 0.40 -0.53 3.11; O 2.53 1.19 1.53; In -1.60 -0.02 2.77", "imaginary_wavenumber_cm⁻¹": 1258}, "end": {"hydrogen_is": "a hydroxyl", "hydrogen": [{"nearest_O_Å": 0.978, "next_O_Å": 2.64, "between_those_O_Å": 2.99, "nearest_O's_metals": "In at 2.19 Å (6 O), In at 2.26 Å (5 O), In at 2.47 Å (6 O)", "Bader_charge_e": 0.49}], "trapped_electrons": {"of_the_highest_filled_level": "In with 4 O has 17% (and gains 0.61 e), In with 4 O has 13% (and gains 0.43 e)", "closest_of_those_metals": "In–In at 3.18 Å, against 3.84 in the perfect film"}}, "end_over_the_start_eV": {"r²SCAN": 0.24, "HSE06": 0.16, "DD-PBE0": 0.17, "HISS": 0.35, "HSE06, relaxed": 0.16}, "barrier_eV": {"r²SCAN": 1.23, "HSE06": 1.23, "DD-PBE0": 1.24, "HISS": 1.41, "HSE06, relaxed": 1.25}, "barrier's_range_across_methods": {"eV": 0.18, "percent_of_their_mean": 14}, "zero-point_change_eV": -0.05, "rates": {"100 °C": {"prefactor_THz": 62.0, "log10_of_the_rate_per_second": {"r²SCAN": -2.8, "HSE06": -2.9, "DD-PBE0": -3.0, "HISS": -5.3, "HSE06, relaxed": -3.1}, "range_in_decades": 2.4, "H's_rate_over_D's": 3.5}, "250 °C": {"prefactor_THz": 24.0, "log10_of_the_rate_per_second": {"r²SCAN": 1.5, "HSE06": 1.5, "DD-PBE0": 1.4, "HISS": -0.2, "HSE06, relaxed": 1.3}, "range_in_decades": 1.7, "H's_rate_over_D's": 2.1}, "400 °C": {"prefactor_THz": 17.0, "log10_of_the_rate_per_second": {"r²SCAN": 4.0, "HSE06": 4.0, "DD-PBE0": 3.9, "HISS": 2.7, "HSE06, relaxed": 3.9}, "range_in_decades": 1.4, "H's_rate_over_D's": 1.7}}}, {"hop": "H moves among the metals", "saddles_on_the_way": 2, "H_moves_Å": [3.52], "film's_change": {"furthest_move": "In by 1.61 Å", "move_over_0.5_Å": "3 In and 5 O", "bonds_broken": "5 In–O", "bonds_made": "8 In–O"}, "saddle": {"its_unstable_mode_moves_most": "H", "hydrogen": [{"nearest_O_Å": 2.47, "its_metals": "In at 1.73 Å (3 O)", "Bader_charge_e": -0.29}], "atoms_within_3.5_Å_of_the_moving_H_xyz": "H 0.00 0.00 0.00; In 0.95 -1.43 0.16; O 2.21 1.09 -0.14; O -0.58 2.62 -0.67; O -1.09 -1.17 2.27; O -0.66 -2.68 -0.45; O -2.75 0.08 -0.73; In 1.28 2.74 0.68; In -2.83 -0.28 1.45; O 2.82 -1.68 -0.64; In -2.10 1.74 -1.93; In 0.85 -1.00 3.22", "imaginary_wavenumber_cm⁻¹": 158}, "end": {"hydrogen_is": "H on metal", "hydrogen": [{"nearest_O_Å": 2.383, "its_metals": "In at 1.81 Å (4 O), In at 2.02 Å (5 O)", "Bader_charge_e": -0.39}]}, "end_over_the_start_eV": {"r²SCAN": 1.5, "HSE06": 1.58, "DD-PBE0": 1.58, "HISS": 1.66, "HSE06, relaxed": 1.6}, "barrier_eV": {"r²SCAN": 1.89, "HSE06": 2.0, "DD-PBE0": 1.99, "HISS": 2.13, "HSE06, relaxed": 2.01}, "barrier's_range_across_methods": {"eV": 0.24, "percent_of_their_mean": 12}, "zero-point_change_eV": -0.03, "rates": {"100 °C": {"prefactor_THz": 2.1, "log10_of_the_rate_per_second": {"r²SCAN": -13.2, "HSE06": -14.7, "DD-PBE0": -14.6, "HISS": -16.5, "HSE06, relaxed": -14.8}, "range_in_decades": 3.3, "H's_rate_over_D's": 1.2}, "250 °C": {"prefactor_THz": 1.9, "log10_of_the_rate_per_second": {"r²SCAN": -5.9, "HSE06": -7.0, "DD-PBE0": -6.9, "HISS": -8.3, "HSE06, relaxed": -7.1}, "range_in_decades": 2.4, "H's_rate_over_D's": 1.2}, "400 °C": {"prefactor_THz": 1.9, "log10_of_the_rate_per_second": {"r²SCAN": -1.9, "HSE06": -2.7, "DD-PBE0": -2.6, "HISS": -3.7, "HSE06, relaxed": -2.8}, "range_in_decades": 1.8, "H's_rate_over_D's": 1.2}}}]}], "note_on_the_runs": "A run of rough relaxations has up to four, with the time of all and the steps of the longest.", "run_times": ["rough r²SCAN relaxations of a search, in our DFT code, 18 runs (180 atoms): 469 to 805 s each on 8 vCPUs (AMD EPYC).", "rough r²SCAN bands, with their saddles and descents, in our DFT code, 27 runs (180 atoms): 159 to 2,146 s each on 8 vCPUs (AMD EPYC).", "r²SCAN saddle search and single point, in our DFT code, 4 runs (180 atoms): 325 to 518 s each on 8 vCPUs (AMD EPYC).", "single points in HSE06, DD-PBE0, HISS, with the search for lower states, in our DFT code, 6 runs (180 atoms): 39 to 109 s each on one H200.", "HSE06 saddle search and single point, in our DFT code, 3 runs (180 atoms): 32 to 38 s each on one H200.", "r²SCAN relaxation and single point, in our DFT code, 3 runs (180 atoms): 302 to 449 s each on 8 vCPUs (AMD EPYC).", "HSE06 relaxation and single point, in our DFT code, 3 runs (180 atoms): 22 to 25 s each on one H200.", "the whole cell's rough r²SCAN force constants, by finite differences, in our DFT code, 4 runs (180 atoms): 225 to 249 s each on one H200."]}